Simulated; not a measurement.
{"formula": "Ba2YCu5S6", "space_group": "C2/m", "property": "infrared spectrum", "method": {"name": "r²SCAN, from the harmonic vibrations at Γ and the Born charges", "program": "dft", "known_error": "In our tests of r²SCAN on 200 measured infrared and Raman lines of 41 crystals, half of the frequencies were within 1.6% and nine in ten within 7%, soft ones worst, but no intensity was compared with a measurement."}, "notes": ["By symmetry, the optical modes are 12Ag + 6Bg, seen in Raman spectra alone; and 7Au + 14Bu, seen in infrared spectra alone.", "Only a few kinds of bond are examined in naming a mode's motion, so it may also stretch others.", "The lines are at their harmonic, transverse frequencies. Stability away from Γ wasn't calculated. Intensities are areas, averaged over directions and for a mole of the formula as it's written. A relative one has the largest as 100, and is null where symmetry forbids the line. Brackets give the direction of the field that is absorbed. Only the main shares of the kinetic energy are given.", "The remaining notes are on the crystal's structure and ground state.", "r²SCAN puts Cu's and Ag's filled d levels too high, so such a compound's gap is typically 0.6 to 1.1 eV too narrow, and can close."], "values": {"infrared_active_lines": 21, "strongest_line_cm-1": 195, "its_intensity_km_per_mol": 1069, "total_intensity_km_per_mol": 3822, "highest_polar_longitudinal_frequency_cm-1": 386, "lines": [{"frequency_cm-1": 58, "symmetry": "Au (∥ b)", "relative_intensity": 0, "raman_active": false, "kinetic_energy": "Cu 76%"}, {"frequency_cm-1": 61, "symmetry": "Bg", "relative_intensity": null, "raman_active": true, "kinetic_energy": "Ba 46%, Cu 43%"}, {"frequency_cm-1": 65, "symmetry": "Ag", "relative_intensity": null, "raman_active": true, "kinetic_energy": "Ba 55%, Cu 36%"}, {"frequency_cm-1": 67, "symmetry": "Bu (⊥ b)", "relative_intensity": 0, "raman_active": false, "kinetic_energy": "Cu 59%, Ba 27%"}, {"frequency_cm-1": 76, "symmetry": "Bu (⊥ b)", "relative_intensity": 4, "raman_active": false, "kinetic_energy": "Cu 73%, Ba 17%"}, {"frequency_cm-1": 79, "symmetry": "Ag", "relative_intensity": null, "raman_active": true, "kinetic_energy": "Cu 57%, Ba 42%"}, {"frequency_cm-1": 82, "symmetry": "Bg", "relative_intensity": null, "raman_active": true, "kinetic_energy": "Cu 55%, Ba 40%"}, {"frequency_cm-1": 84, "symmetry": "Au (∥ b)", "relative_intensity": 1, "raman_active": false, "kinetic_energy": "Cu 62%, Ba 23%"}, {"frequency_cm-1": 91, "symmetry": "Ag", "relative_intensity": null, "raman_active": true, "kinetic_energy": "Cu 54%, Ba 39%"}, {"frequency_cm-1": 91, "symmetry": "Bu (⊥ b)", "relative_intensity": 13, "raman_active": false, "kinetic_energy": "Cu 57%, Ba 18%, S 18%"}, {"frequency_cm-1": 93, "symmetry": "Au (∥ b)", "relative_intensity": 0, "raman_active": false, "kinetic_energy": "Y 46%, Ba 39%"}, {"frequency_cm-1": 94, "symmetry": "Ag", "relative_intensity": null, "raman_active": true, "kinetic_energy": "Cu 56%, Ba 43%"}, {"frequency_cm-1": 101, "symmetry": "Bg", "relative_intensity": null, "raman_active": true, "kinetic_energy": "Cu 68%, S 20%"}, {"frequency_cm-1": 104, "symmetry": "Bu (⊥ b)", "relative_intensity": 13, "raman_active": false, "kinetic_energy": "Cu 52%, Ba 35%"}, {"frequency_cm-1": 115, "symmetry": "Ag", "relative_intensity": null, "raman_active": true, "kinetic_energy": "Cu 80%, S 16%"}, {"frequency_cm-1": 122, "symmetry": "Bu (⊥ b)", "relative_intensity": 8, "raman_active": false, "kinetic_energy": "Cu 64%, S 29%"}, {"frequency_cm-1": 123, "symmetry": "Ag", "relative_intensity": null, "raman_active": true, "kinetic_energy": "Cu 76%"}, {"frequency_cm-1": 127, "symmetry": "Bu (⊥ b)", "relative_intensity": 14, "raman_active": false, "kinetic_energy": "Y 40%, Ba 31%, S 26%"}, {"frequency_cm-1": 133, "symmetry": "Bu (⊥ b)", "relative_intensity": 8, "raman_active": false, "kinetic_energy": "Cu 87%"}, {"frequency_cm-1": 138, "symmetry": "Au (∥ b)", "relative_intensity": 3, "raman_active": false, "kinetic_energy": "Cu 82%, S 16%"}, {"frequency_cm-1": 153, "symmetry": "Bu (⊥ b)", "relative_intensity": 10, "raman_active": false, "kinetic_energy": "Y 66%, Cu 24%"}, {"frequency_cm-1": 182, "symmetry": "Ag", "relative_intensity": null, "raman_active": true, "kinetic_energy": "S 88%", "motion": "stretches Cu–S"}, {"frequency_cm-1": 184, "symmetry": "Bu (⊥ b)", "relative_intensity": 44, "raman_active": false, "kinetic_energy": "S 52%, Cu 40%", "motion": "stretches Cu–S"}, {"frequency_cm-1": 195, "symmetry": "Au (∥ b)", "relative_intensity": 100, "raman_active": false, "kinetic_energy": "S 69%, Y 24%"}, {"frequency_cm-1": 200, "symmetry": "Ag", "relative_intensity": null, "raman_active": true, "kinetic_energy": "S 80%, Cu 20%", "motion": "stretches Cu–S"}, {"frequency_cm-1": 203, "symmetry": "Bg", "relative_intensity": null, "raman_active": true, "kinetic_energy": "S 93%", "motion": "stretches Cu–S"}, {"frequency_cm-1": 207, "symmetry": "Bu (⊥ b)", "relative_intensity": 15, "raman_active": false, "kinetic_energy": "S 86%", "motion": "stretches Cu–S"}, {"frequency_cm-1": 214, "symmetry": "Au (∥ b)", "relative_intensity": 2, "raman_active": false, "kinetic_energy": "S 88%", "motion": "stretches Cu–S"}, {"frequency_cm-1": 219, "symmetry": "Bg", "relative_intensity": null, "raman_active": true, "kinetic_energy": "S 95%", "motion": "stretches Cu–S"}, {"frequency_cm-1": 242, "symmetry": "Bu (⊥ b)", "relative_intensity": 31, "raman_active": false, "kinetic_energy": "S 64%, Y 32%"}, {"frequency_cm-1": 250, "symmetry": "Ag", "relative_intensity": null, "raman_active": true, "kinetic_energy": "S 99%"}, {"frequency_cm-1": 262, "symmetry": "Bu (⊥ b)", "relative_intensity": 36, "raman_active": false, "kinetic_energy": "S 85%", "motion": "stretches Cu–S"}, {"frequency_cm-1": 265, "symmetry": "Bg", "relative_intensity": null, "raman_active": true, "kinetic_energy": "S 75%, Cu 25%", "motion": "stretches Cu–S"}, {"frequency_cm-1": 268, "symmetry": "Ag", "relative_intensity": null, "raman_active": true, "kinetic_energy": "S 91%", "motion": "stretches Cu–S"}, {"frequency_cm-1": 270, "symmetry": "Au (∥ b)", "relative_intensity": 11, "raman_active": false, "kinetic_energy": "S 73%, Cu 27%", "motion": "stretches Cu–S"}, {"frequency_cm-1": 306, "symmetry": "Bu (⊥ b)", "relative_intensity": 30, "raman_active": false, "kinetic_energy": "S 88%", "motion": "stretches Cu–S"}, {"frequency_cm-1": 315, "symmetry": "Ag", "relative_intensity": null, "raman_active": true, "kinetic_energy": "S 96%", "motion": "stretches Cu–S"}, {"frequency_cm-1": 337, "symmetry": "Ag", "relative_intensity": null, "raman_active": true, "kinetic_energy": "S 98%", "motion": "stretches Cu–S"}, {"frequency_cm-1": 380, "symmetry": "Bu (⊥ b)", "relative_intensity": 12, "raman_active": false, "kinetic_energy": "S 63%, Cu 37%", "motion": "stretches Cu–S"}]}, "structure": {"cell": {"a": 13.781, "b": 4.022, "c": 10.189, "beta": 91.82}, "sites": [["Ba", "4i", 0.2597, 0, 0.7712], ["Y", "2a", 0, 0, 0], ["Cu", "2d", 0, 0.5, 0.5], ["Cu", "4i", 0.114, 0, 0.4717], ["Cu", "4i", 0.4697, 0, 0.2486], ["S", "4i", 0.0633, 0, 0.2559], ["S", "4i", 0.3498, 0, 0.427], ["S", "4i", 0.3708, 0, 0.0586]], "relaxed_in": "r²SCAN", "starting_structure": "a guess, made by putting other elements into another crystal's structure, and relaxing or resizing it with learned potentials"}, "ground_state": {"method": "r²SCAN", "program": "dft", "energy_above_hull_meV_per_atom": 5, "magnetic_order": "none"}, "notes_on_the_results": {"notes": ["The Born charges, as means over directions and each element's atoms, are 3.02 for Ba, 3.91 for Y, 0.67 for Cu and −2.21 for S. A line's dipole needn't follow from the mean Born charges, since their principal values run from 2.35 to 5.18 for Y, from 0.43 to 0.97 for Cu and from −2.85 to −1.80 for S."]}, "run_times": {"this_property": ["r²SCAN DFPT Γ-point phonons, permittivity and Born charges with their ground state (14 atoms, 96 k-points, further k-points of its own for the field's response): 53 s on 16 vCPUs (AMD EPYC)."]}}